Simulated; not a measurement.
{"formula": "CrV4S8", "space_group": "P6_3/mmc", "property": "effective masses", "method": {"name": "r²SCAN without spin–orbit coupling or phonons, as the bare bands' conductivity masses, averaged over each edge's carriers at 300 K", "program": "The DFT code and BoltzTraP2 26.3.1", "known_error": "We have no test on magnets or on bands as narrow as its electrons' and holes', whose masses depend strongly on the functional, and whose real carriers often hop as small polarons."}, "notes": ["A carrier's mass is the harmonic mean over directions.", "The distance to the next band is the least at one k-point, among the states within 0.1 eV of the edge.", "The masses are averaged over magnetic domains.", "The moments are held in their order, which a real crystal may have lost at 300 K. Another order, even of nearly the same energy, can halve or double a heavy mass.", "The remaining notes are on the crystal's structure and ground state.", "r²SCAN can choose the wrong magnetic order, or give one to a crystal that really has none."], "caution": "Some of these results are doubtful; see the notes after them.", "values": {"electron_mass_mₑ": 3.9, "electron_masses_by_direction_mₑ": {"in the ab plane": 4.6, "along c": 3.0}, "electron_density_of_states_mass_mₑ": 4.8, "effective_density_of_conduction_states_at_300_K_per_cm3": 2.6e+20, "distance_to_the_next_conduction_band_of_its_spin_eV": 0.0, "hole_mass_mₑ": 3.6, "hole_masses_by_direction_mₑ": {"in the ab plane": 2.9, "along c": 7.1}, "hole_density_of_states_mass_mₑ": 3.5, "effective_density_of_valence_states_at_300_K_per_cm3": 1.6e+20, "distance_to_the_next_valence_band_of_its_spin_eV": 0.0}, "structure": {"cell": {"a": 6.43, "c": 11.896}, "sites": [["Cr", "2a", 0, 0, 0], ["V", "2b", 0, 0, 0.25], ["V", "6h", 0.4925, 0.985, 0.25], ["S", "4f", "1/3", "2/3", 0.1242], ["S", "12k", 0.1662, 0.3324, 0.6277]], "relaxed_in": "r²SCAN", "starting_structure": "a guess, made by putting other elements into another crystal's structure, and relaxing or resizing it with learned potentials"}, "ground_state": {"method": "r²SCAN", "program": "dft", "energy_above_hull_meV_per_atom": 44, "magnetic_order": "antiferromagnetic"}, "notes_on_the_results": {"notes": ["HSE06 puts a band edge in another valley, so the masses may differ from these.", "The gap of these bands, 0.27 eV, is well under HSE06's, 0.96, but HSE06 can overstate the gaps of such compounds, so either may be the nearer.", "The real crystal may be a metal, without these band edges.", "The magnetic cell is twice as large as the crystal's primitive cell. That folds the bands, so the next band can be the same one, brought from another wavevector.", "The remaining notes are on the crystal's structure and ground state.", "In its magnetic order, a distortion shifts atoms by up to 0.03 Å, which is averaged out in the structure that is given.", "Calculated moments can open a gap as narrow as this crystal's in one that is really a metal, as r²SCAN's do in TaSe₂, though a real gap may also be wider."]}, "run_times": {"this_property": ["r²SCAN single point with band energies, 10 runs (52 atoms, 160 k-points, spin-polarised): from 2.6 min (bands at 18 k-points) to 9.7 min (bands at 160 k-points) on 16 vCPUs (AMD EPYC), summing to 63 min.", "BoltzTraP2, band interpolation and Boltzmann transport (52 atoms, 26 bands, 382 irreducible k-points): 9 s on 4 vCPUs (Intel Xeon).", "Together these used 17 vCPU-hours."]}}